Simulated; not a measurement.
{"series": "Diffusion of Cr in place of Al, with one Al vacancy, along grain boundaries of CuAl2 (θ phase)", "what_changes": "the boundary", "about": "These values are gathered from the members' own records, and the series may have further members that aren't given here. A pair of members is compared in the methods that have both. The methods disagree on it if two put it in opposite orders, each by more than any stated margin, and it's otherwise too close to tell if one is within that margin. Signs are counted likewise. A percentage is null where the mean size is within the margin. Agreement between methods doesn't show that they're right.", "quantities": [{"quantity": "migration barrier in the easiest direction, in eV", "methods_and_checks": ["r²SCAN forms and saddles in the DFT code, from a learned potential's search, with the other methods as single points on those structures, scaled to their own lattices. They're at 0 K, with one defect in a small periodic cell. Each migration barrier counts from the lowest state in its own cell, so a boundary that binds the mover can have a higher one than the crystal and still carry more. A migration barrier leaves out the cost of forming the defect. Antisites weren't sought beside a guest, while one of the host's own defects stands for any small group that was found with that atom less or more. Too few measurements could be compared to pass or fail our migration barriers in conducting compounds. The mean error of r²SCAN was 1.56 eV for 3 loosely measured activation energies of guests in films of TiN (205% of their size, with all of ours too high). Such measurements disagree widely, and a film may have open gaps between its grains."], "members": [{"member": "(112)[1-10] symmetric tilt boundary", "note": "At the boundary its lowest form is Cu on Al and an empty site of Cu, which in r²SCAN is 0.81 eV under the lowest listed one with no antisite. For Cr in place of Al, with one Al vacancy, at the boundary: its lowest form has an atom on another element's site, and might come apart. Such forms weren't sought systematically, so other cells may have one that was missed. In r²SCAN, at the relaxations' settings, it lies 0.22 eV under the lowest relaxed form with none, from which its barriers would be that much lower. For Cr in place of Al, with one Al vacancy, at the boundary: its route along [1-10] passes a form with an atom on another element's site, and such routes weren't sought systematically. At the boundary a lone Al vacancy's lowest form has antisites in r²SCAN. Those weren't sought systematically beside the guest, so the pair may be only metastable, and its values don't compare with that vacancy's.", "r²SCAN": 1.54, "PBEsol": 1.51, "RPBE": 1.33}, {"member": "Σ5 (310)[001] symmetric tilt boundary", "r²SCAN": 1.43, "PBEsol": 1.65, "RPBE": 1.34}, {"member": "(211) twin boundary", "note": "At the boundary a lone Al vacancy's lowest form has antisites in r²SCAN. Those weren't sought systematically beside the guest, so the pair may be only metastable, and its values don't compare with that vacancy's.", "r²SCAN": 1.02, "PBEsol": 0.87, "RPBE": 0.81}], "agreement": {"margin": 0.05, "PBEsol against r²SCAN": {"on_each_member's_sign": {"agree": 3, "disagree": 0}, "on_each_pair's_order": {"agree": 2, "disagree": 1}, "mean_difference": 0.0133, "mean_absolute_difference_as_percent_of_the_mean_size": 10.0, "mean_absolute_difference_in_changes_between_members_as_percent_of_their_mean_size": 71.2}, "RPBE against r²SCAN": {"on_each_member's_sign": {"agree": 3, "disagree": 0}, "on_each_pair's_order": {"agree": 2, "disagree": 0, "too_close_to_tell": 1}, "mean_difference": -0.17, "mean_absolute_difference_as_percent_of_the_mean_size": 12.8, "mean_absolute_difference_in_changes_between_members_as_percent_of_their_mean_size": 23.1}}}, {"quantity": "segregation energy of the lowest state, in eV (negative where it's bound)", "methods_and_checks": ["r²SCAN forms and saddles in the DFT code, from a learned potential's search, with the other methods as single points on those structures, scaled to their own lattices. They're at 0 K, with one defect in a small periodic cell. Each migration barrier counts from the lowest state in its own cell, so a boundary that binds the mover can have a higher one than the crystal and still carry more. A migration barrier leaves out the cost of forming the defect. Antisites weren't sought beside a guest, while one of the host's own defects stands for any small group that was found with that atom less or more. Too few measurements could be compared to pass or fail our migration barriers in conducting compounds. The mean error of r²SCAN was 1.56 eV for 3 loosely measured activation energies of guests in films of TiN (205% of their size, with all of ours too high). Such measurements disagree widely, and a film may have open gaps between its grains. "], "members": [{"member": "(112)[1-10] symmetric tilt boundary", "note": "At the boundary its lowest form is Cu on Al and an empty site of Cu, which in r²SCAN is 0.81 eV under the lowest listed one with no antisite. For Cr in place of Al, with one Al vacancy, at the boundary: its lowest form has an atom on another element's site, and might come apart. Such forms weren't sought systematically, so other cells may have one that was missed. In r²SCAN, at the relaxations' settings, it lies 0.22 eV under the lowest relaxed form with none, from which its barriers would be that much lower. For Cr in place of Al, with one Al vacancy, at the boundary: its route along [1-10] passes a form with an atom on another element's site, and such routes weren't sought systematically. At the boundary a lone Al vacancy's lowest form has antisites in r²SCAN. Those weren't sought systematically beside the guest, so the pair may be only metastable, and its values don't compare with that vacancy's.", "r²SCAN": -1.0, "PBEsol": -1.27, "RPBE": -0.99}, {"member": "Σ5 (310)[001] symmetric tilt boundary", "r²SCAN": -0.67, "PBEsol": -1.02, "RPBE": -0.72}, {"member": "(211) twin boundary", "note": "At the boundary a lone Al vacancy's lowest form has antisites in r²SCAN. Those weren't sought systematically beside the guest, so the pair may be only metastable, and its values don't compare with that vacancy's.", "r²SCAN": -0.57, "PBEsol": -0.72, "RPBE": -0.58}], "agreement": {"margin": 0.05, "PBEsol against r²SCAN": {"on_each_member's_sign": {"agree": 3, "disagree": 0}, "on_each_pair's_order": {"agree": 3, "disagree": 0}, "mean_difference": -0.257, "mean_absolute_difference_as_percent_of_the_mean_size": 34.4, "mean_absolute_difference_in_changes_between_members_as_percent_of_their_mean_size": 46.5}, "RPBE against r²SCAN": {"on_each_member's_sign": {"agree": 3, "disagree": 0}, "on_each_pair's_order": {"agree": 3, "disagree": 0}, "mean_difference": -0.0167, "mean_absolute_difference_as_percent_of_the_mean_size": 3.1, "mean_absolute_difference_in_changes_between_members_as_percent_of_their_mean_size": 14.0}}}, {"quantity": "migration barrier in the easiest direction less the perfect crystal's, in eV", "methods_and_checks": ["r²SCAN forms and saddles in the DFT code, from a learned potential's search, with the other methods as single points on those structures, scaled to their own lattices. They're at 0 K, with one defect in a small periodic cell. Each migration barrier counts from the lowest state in its own cell, so a boundary that binds the mover can have a higher one than the crystal and still carry more. A migration barrier leaves out the cost of forming the defect. Antisites weren't sought beside a guest, while one of the host's own defects stands for any small group that was found with that atom less or more. Too few measurements could be compared to pass or fail our migration barriers in conducting compounds. The mean error of r²SCAN was 1.56 eV for 3 loosely measured activation energies of guests in films of TiN (205% of their size, with all of ours too high). Such measurements disagree widely, and a film may have open gaps between its grains."], "members": [{"member": "(112)[1-10] symmetric tilt boundary", "note": "At the boundary its lowest form is Cu on Al and an empty site of Cu, which in r²SCAN is 0.81 eV under the lowest listed one with no antisite. For Cr in place of Al, with one Al vacancy, at the boundary: its lowest form has an atom on another element's site, and might come apart. Such forms weren't sought systematically, so other cells may have one that was missed. In r²SCAN, at the relaxations' settings, it lies 0.22 eV under the lowest relaxed form with none, from which its barriers would be that much lower. For Cr in place of Al, with one Al vacancy, at the boundary: its route along [1-10] passes a form with an atom on another element's site, and such routes weren't sought systematically. At the boundary a lone Al vacancy's lowest form has antisites in r²SCAN. Those weren't sought systematically beside the guest, so the pair may be only metastable, and its values don't compare with that vacancy's.", "r²SCAN": 0.55, "PBEsol": 0.59, "RPBE": 0.45}, {"member": "Σ5 (310)[001] symmetric tilt boundary", "r²SCAN": 0.44, "PBEsol": 0.73, "RPBE": 0.46}, {"member": "(211) twin boundary", "note": "At the boundary a lone Al vacancy's lowest form has antisites in r²SCAN. Those weren't sought systematically beside the guest, so the pair may be only metastable, and its values don't compare with that vacancy's.", "r²SCAN": 0.03, "PBEsol": -0.05, "RPBE": -0.07}], "agreement": {"margin": 0.05, "PBEsol against r²SCAN": {"on_each_member's_sign": {"agree": 2, "disagree": 0, "too_close_to_tell": 1}, "on_each_pair's_order": {"agree": 2, "disagree": 1}, "mean_difference": 0.0833, "mean_absolute_difference_as_percent_of_the_mean_size": 40.2, "mean_absolute_difference_in_changes_between_members_as_percent_of_their_mean_size": 71.2}, "RPBE against r²SCAN": {"on_each_member's_sign": {"agree": 2, "disagree": 0, "too_close_to_tell": 1}, "on_each_pair's_order": {"agree": 2, "disagree": 0, "too_close_to_tell": 1}, "mean_difference": -0.06, "mean_absolute_difference_as_percent_of_the_mean_size": 21.6, "mean_absolute_difference_in_changes_between_members_as_percent_of_their_mean_size": 23.1}}}, {"quantity": "activation energy of that mover's dilute flux in the easiest direction less the perfect crystal's, in eV (with the segregation energy counted)", "methods_and_checks": ["r²SCAN forms and saddles in the DFT code, from a learned potential's search, with the other methods as single points on those structures, scaled to their own lattices. They're at 0 K, with one defect in a small periodic cell. Each migration barrier counts from the lowest state in its own cell, so a boundary that binds the mover can have a higher one than the crystal and still carry more. A migration barrier leaves out the cost of forming the defect. Antisites weren't sought beside a guest, while one of the host's own defects stands for any small group that was found with that atom less or more. Too few measurements could be compared to pass or fail our migration barriers in conducting compounds. The mean error of r²SCAN was 1.56 eV for 3 loosely measured activation energies of guests in films of TiN (205% of their size, with all of ours too high). Such measurements disagree widely, and a film may have open gaps between its grains. "], "members": [{"member": "(112)[1-10] symmetric tilt boundary", "note": "At the boundary its lowest form is Cu on Al and an empty site of Cu, which in r²SCAN is 0.81 eV under the lowest listed one with no antisite. For Cr in place of Al, with one Al vacancy, at the boundary: its lowest form has an atom on another element's site, and might come apart. Such forms weren't sought systematically, so other cells may have one that was missed. In r²SCAN, at the relaxations' settings, it lies 0.22 eV under the lowest relaxed form with none, from which its barriers would be that much lower. For Cr in place of Al, with one Al vacancy, at the boundary: its route along [1-10] passes a form with an atom on another element's site, and such routes weren't sought systematically. At the boundary a lone Al vacancy's lowest form has antisites in r²SCAN. Those weren't sought systematically beside the guest, so the pair may be only metastable, and its values don't compare with that vacancy's.", "r²SCAN": -0.45, "PBEsol": -0.68, "RPBE": -0.54}, {"member": "Σ5 (310)[001] symmetric tilt boundary", "r²SCAN": -0.23, "PBEsol": -0.29, "RPBE": -0.26}, {"member": "(211) twin boundary", "note": "At the boundary a lone Al vacancy's lowest form has antisites in r²SCAN. Those weren't sought systematically beside the guest, so the pair may be only metastable, and its values don't compare with that vacancy's.", "r²SCAN": -0.54, "PBEsol": -0.77, "RPBE": -0.65}], "agreement": {"margin": 0.05, "PBEsol against r²SCAN": {"on_each_member's_sign": {"agree": 3, "disagree": 0}, "on_each_pair's_order": {"agree": 3, "disagree": 0}, "mean_difference": -0.173, "mean_absolute_difference_as_percent_of_the_mean_size": 42.6, "mean_absolute_difference_in_changes_between_members_as_percent_of_their_mean_size": 54.8}, "RPBE against r²SCAN": {"on_each_member's_sign": {"agree": 3, "disagree": 0}, "on_each_pair's_order": {"agree": 3, "disagree": 0}, "mean_difference": -0.0767, "mean_absolute_difference_as_percent_of_the_mean_size": 18.9, "mean_absolute_difference_in_changes_between_members_as_percent_of_their_mean_size": 25.8}}}]}